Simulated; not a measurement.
{"formula": "K2VSe2S", "space_group": "P-1", "property": "magnetic ground state among collinear orders", "method": {"name": "r²SCAN+rVV10", "program": "dft", "known_error": "On insulators without a U in our tests, it told rightly whether a magnet has a net moment or is an antiferromagnet in 124 of 135, missed measured ordered moments by 0.4 μB on average, and gave an order to 9 of 22 that really have none. Its competing phases and elements may have used any of our builds. Put on one zero, their energies agreed within 0.13 meV per atom in nine of ten, but about one magnetic run in fifty ended in another state."}, "caution": "Some of these results are doubtful; see the notes after them.", "values": {"magnetic_order": "none", "kind_of_order_is_decided_in_this_method": true, "net_moment_μB_per_formula_unit": 0.0, "list_of_orders": [{"order": "no moments", "energy_meV_per_magnetic_atom": 0}, {"order": "parallel spins (0.9 μB on V)", "energy_meV_per_magnetic_atom": 183}]}, "structure": {"cell": {"a": 6.789, "b": 7.247, "c": 8.281, "alpha": 74.79, "beta": 69.12, "gamma": 67.54}, "sites": [["K", "2i", 0.0867, 0.1847, 0.1494], ["K", "2i", 0.344, 0.5656, 0.3118], ["V", "2i", 0.381, 0.0487, 0.664], ["Se", "2i", 0.1603, 0.3663, 0.724], ["Se", "2i", 0.3896, 0.8173, 0.909], ["S", "2i", 0.2774, 0.9447, 0.4862]], "relaxed_in": "r²SCAN+rVV10", "starting_structure": "a guess, made by putting other elements into another crystal's structure, and relaxing or resizing it with learned potentials"}, "ground_state": {"method": "r²SCAN+rVV10", "program": "dft", "energy_above_hull_meV_per_atom": 2}, "notes_on_the_results": {"notes": ["By their coarse meshes of k-points, the list's energies can be several meV off.", "This is the lowest state found from three collinear starts. The list's distances and energies, per V, are from rougher runs with fewer k-points, on the structure relaxed from parallel spins. In the list, the state at +183 is a metal.", "At its size, the gap in r²SCAN+rVV10 is typically 20 to 40% too narrow, by our tests, and can be under half the real one."]}}